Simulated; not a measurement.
{"formula": "V12Pt3Al", "space_group": "Pmmm", "property": "magnetic ground state among collinear orders", "method": {"name": "r²SCAN", "program": "dft", "known_error": "On metals of V to Ni other than oxides and halides in our tests, it told rightly whether a magnet has a net moment or is an antiferromagnet in 82 of 96, made strong magnets' net moments 14% too large on average, and gave moments to 13 of 22 that have no magnetic order. Its competing phases and elements may have used any of our builds. Put on one zero, their energies agreed within 0.13 meV per atom in nine of ten, but about one magnetic run in fifty ended in another state."}, "notes": ["The moments are spins alone, and a site's is that within a sphere whose radius is about 0.4 of its atom's shortest bond.", "A label such as V1 counts that element's sites, in the structure's order.", "The values with spin–orbit coupling rest on a further run, with no atom moved and the spins started along c. All the others leave it out.", "Plain r²SCAN's moments in the antiferromagnetic metals that we tested were about right where the measured ones are large, but 1 to 2 μB too high where those are about 2 μB or less. Plain r²SCAN also gives moments, small or large, to many metals that have no magnetic order."], "caution": "Some of these results are doubtful; see the notes after them.", "values": {"magnetic_order": "antiferromagnetic", "kind_of_order_is_decided_in_this_method": false, "net_moment_μB_per_formula_unit": 0.0, "site_moments_μB": {"V1": [0.07, -0.07], "V2": [0.2, -0.2], "V5": [0.37, -0.37]}, "with_spin_orbit": {"sizes_of_spin_moments_μB": {"V": {"from": 0.0, "to": 0.33}}}, "without_it_on_the_same_k_points": {"sizes_of_spin_moments_μB": {"V": {"from": 0.0, "to": 0.41}}}, "list_of_orders": [{"order": "the ground state's order (spins opposed in all of the V2–V2 pairs at 2.37 Å and all of the V5–V5 pairs at 2.38 Å)", "energy_meV_per_magnetic_atom": -0.6}, {"order": "no moments", "energy_meV_per_magnetic_atom": 0}]}, "structure": {"cell": {"a": 4.769, "b": 4.782, "c": 9.579}, "sites": [["V", "2i", 0.2498, 0, 0], ["V", "2j", 0.2515, 0, 0.5], ["V", "2r", 0, 0.5, 0.1211], ["V", "2r", 0, 0.5, 0.3699], ["V", "4v", 0.5, 0.2491, 0.2525], ["Pt", "1f", 0.5, 0.5, 0], ["Pt", "2q", 0, 0, 0.2485], ["Al", "1h", 0.5, 0.5, 0.5]], "relaxed_in": "r²SCAN", "starting_structure": "a guess, made by putting other elements into another crystal's structure, and relaxing or resizing it with learned potentials"}, "ground_state": {"method": "r²SCAN", "program": "dft", "energy_above_hull_meV_per_atom": 22}, "notes_on_the_results": {"notes": ["By their coarse meshes of k-points, the list's energies can be several meV off.", "The magnetic order is undecided, since the lowest states are too close to rank with confidence. The values are for one of them. Spins are opposed in all of the V2–V2 pairs at 2.37 Å and in all of the V5–V5 pairs at 2.38 Å. The spins form alternating (110) layers, 1.7 Å apart. DFT often gives a metal weak moments that the real one lacks, so this one's may not be real.", "This is the lowest state found from 15 collinear starts. The list's distances and energies, per magnetic atom, are from rougher runs with fewer k-points, on the structure relaxed from parallel spins. With the full k-points, and relaxed only where that promised a gain, this state lies 0.7 meV per magnetic atom below the state without moments. Relaxing this order promised next to no gain, so its structure is the one to which the parallel start relaxed. The atoms that count as magnetic here are half of the V."]}}